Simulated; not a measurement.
{"material": "P6₃/mmc InGaO₃(0001) on R-3m Ba₃Nb₂O₈(0001)", "family": "junctions of semiconductors and insulators", "design": {"substrate": "Ba3Nb2O8", "film": "InGaO3", "fit": 1}, "method": "One abrupt interface between two stoichiometric slabs in vacuum, at 0 K, with the film strained to the substrate. Indices are on the axes of each space group's standard setting. Each crystal was relaxed beforehand in r²SCAN+rVV10 in VASP. The learned potential PET-MAD ranked its faces and endings, and with D3 chose the arrangement, and but for magnetic metals and some other magnets set the film's thinning and inner displacements and each slab's far face, which DFT holds as they are. r²SCAN+rVV10 in our DFT code (PAW, 480 eV, dipole correction) relaxed up to 6 Å on each side of the interface, and the same atoms of each slab alone, for up to three pairs of endings. The values are those of the pair with the highest work of separation less the cost of its two cuts, which is the potential's less what the bare slabs gain in DFT. Band edges are those of the unstrained bulk crystals in HSE06, plus any spin–orbit shift from r²SCAN in VASP, lined up by the atoms' potentials in each slab's middle, and followed to the interface along any field there.", "check_against_measurements": {"summary": "The valence offsets were compared with published measurements on 103 pairs, whatever face was measured, and the conduction offsets on 40, many of them derived from measured gaps. They were 0.91 and 0.93 eV off (root mean square). Half of the valence offsets were within 0.38 eV, but 19 missed by over 1 eV, and the worst by 3.9 eV. Sorted afterwards, those with a face that is said to be made neutral by a partly filled plane, or with a warning of a field, did no better than predicting no change, and those with a gap of over 6 eV were about 1.2 eV off. The work and the dipole are unchecked. About a fifth of the library was added after this comparison: most of its magnets, ordered alloys and semimetals, every crystal of over 24 atoms, and those with Pr, Nd or a noble gas.", "properties": {"valence offset": {"bar": "missed, with a mean error in a change of 0.92 eV, against a bar of 0.35 and 1.76 for predicting no change", "least_change_taken_as_resolved": "0.95 eV"}, "conduction offset": {"bar": "missed, with a mean error in a change of 0.70 eV, against a bar of 0.35 and 1.42 for predicting no change", "least_change_taken_as_resolved": "0.95 eV"}}}, "known_limit": "Our DFT code often warns that a k-mesh, which is shifted off Γ, lacks the crystal's symmetry. For 107 bulk crystals with that warning, the HSE06 gaps were within 0.1 eV of VASP's. Its effect on the slabs is untested.", "warnings": ["Nothing tests how far the two crystals would react in time, or whether this interface could be grown. Other faces, endings or oxygen contents can give very different values."], "caution": "Some of these results are doubtful; see the notes after them.", "substrate": {"formula": "Ba3Nb2O8", "space_group": "R-3m", "lattice_lengths_A": [6.006, 6.006, 21.349], "face": "(0001)", "cells_in_the_ending": 1, "outer_planes_before_relaxing": "Ba, O₃ at 0.7 Å, Nb at 1.3 Å, O at 2.6 Å", "on_the_relaxed_bare_face": "each element's outermost atom lies at a depth of 0.0 Å for Ba, 0.5 Å for O and 1.2 Å for Nb", "hse06_gap_eV": 6.19, "r2scan_rvv10_gap_without_spin_orbit_coupling_eV": 5.24, "spin_orbit_coupling_included": true, "bare_ionisation_energy_eV": 5.41, "bare_electron_affinity_eV": -0.78}, "film": {"formula": "InGaO3", "space_group": "P6_3/mmc", "lattice_lengths_A": [3.322, 3.322, 12.027], "face": "(0001)", "cells_in_the_ending": 2, "outer_planes_before_relaxing": "GaO, O₂ at 2.0 Å", "on_the_relaxed_bare_face": "each element's outermost atom lies at a depth of 0.0 Å for O, 0.6 Å for Ga and 3.4 Å for In", "note": "The lattice lengths are the unstrained crystal's, and the bare levels the strained film's.", "hse06_gap_eV": 3.3, "r2scan_rvv10_gap_without_spin_orbit_coupling_eV": 2.19, "spin_orbit_coupling_included": true, "bare_ionisation_energy_eV": 7.63, "bare_electron_affinity_eV": 4.33}, "fit": "6 cells of InGaO₃(0001) on 2 of Ba₃Nb₂O₈(0001), with [01-10] along [1-210], in 62.5 Å² and 168 atoms; the film is strained by +4.4% and +4.4% in the plane and −4.0% along its normal", "values": {"valence_offset_eV": 0.38, "conduction_offset_eV": -2.52, "work_of_separation_J_per_m2": 0.6, "shortest_distance_across_A": 1.85, "interface_dipole_eV": 2.59, "alignment": "straddling (type I), with the lower conduction edge in InGaO₃ and the higher valence edge in InGaO₃"}, "standard_errors": {}, "definitions": {"valence_offset_eV": "The film's valence edge less the substrate's.", "conduction_offset_eV": "The film's conduction edge less the substrate's.", "work_of_separation_J_per_m2": "The energy to part the interface into two relaxed slabs, with the film still strained.", "shortest_distance_across_A": "The shortest distance between an atom of the substrate and one of the film.", "interface_dipole_eV": "How far joining raises the film's levels against the substrate's, from where a common vacuum level puts them."}, "search": ["the learned potential PET-MAD, with D3's dispersion, relaxed 32 placings, and has a work of separation of 0.40 J/m² for this one", "Ba₃Nb₂O₈ ends, before relaxing and in one cell of its face, in Ba, O₃ at 0.7 Å, Nb at 1.3 Å, O at 2.6 Å", "InGaO₃(0001) is made neutral by a partly filled outer plane, and ends, before relaxing and in 2 cells of its face, in GaO, O₂ at 2.0 Å"], "other_endings": [], "bonding": "shortest distance across 1.85 Å (Ga–O, the film's atom first); contacts within 1.17 times their covalent radii and 0.7 Å of both atoms' shortest: Ga–O 1.6 per nm² at 1.85 Å, O–Ba 4.8 per nm² at 2.78–2.85 Å, Ga–Ba 1.6 per nm² at 3.17 Å", "structure": {"cell_A": [[6.006, 0.0, 0.0], [0.0, 10.403, 0.0], [0.0, 0.0, 53.76]], "symbols": "Ba O O O Nb O Ba O Nb O O O Ba Ba O O O Nb O Ba O Nb O O O Ba Ba O O O Nb O Ba O Nb O O O Ba Ba O O O Nb O Ba O Nb O O O Ba Ba O O O Nb O Ba O Nb O O O Ba Ba O O O Nb O Ba O Nb O O O Ba Ga O O O In In O O Ga O Ga O O O In In O O Ga O Ga O O O In In O O O Ga Ga O O O In In O O Ga O Ga O O O In In O O Ga O Ga O O O In In O O O Ga Ga O O O In In O O Ga O Ga O O O In In O O Ga O Ga O O O In In O O O Ga", "substrate_atoms": 78, "positions_from_the_learned_potential_A": [[3.0, 5.2, 6.59], [4.67, 2.22, 7.18], [1.75, 2.94, 7.19], [5.59, 5.25, 7.17], [3.0, 1.73, 7.8], [3.01, 5.19, 9.02], [6.0, 3.48, 9.24], [3.01, 1.7, 9.65], [3.0, 5.2, 10.87], [1.5, 4.33, 11.48], [4.51, 4.33, 11.48], [0.0, 1.74, 11.48], [3.0, 1.73, 12.18], [6.01, 3.47, 13.58], [1.51, 0.87, 14.27], [4.5, 0.87, 14.27], [3.0, 3.46, 14.27], [3.0, 5.2, 14.9], [6.01, 3.47, 16.14], [3.0, 1.73, 16.44], [0.0, 0.0, 16.74], [0.0, 3.47, 17.98], [4.5, 2.6, 18.6], [1.51, 2.6, 18.6], [3.0, 0.01, 18.6], [0.0, 0.0, 19.3], [3.0, 1.73, 20.69], [1.51, 4.34, 21.39], [4.5, 4.34, 21.39], [0.0, 1.73, 21.39], [0.01, 3.46, 22.02], [2.76, 1.45, 23.17], [0.13, 0.05, 23.65], [0.13, 3.33, 23.85], [2.99, 1.76, 24.98], [1.44, 1.22, 25.82], [4.37, 0.71, 25.61], [3.41, 3.49, 25.4], [5.92, 3.33, 26.32], [6.0, 10.4, 6.59], [1.67, 7.42, 7.18], [4.75, 8.14, 7.19], [2.59, 0.05, 7.17], [6.01, 6.93, 7.8], [0.01, 10.39, 9.02], [3.0, 8.68, 9.24], [0.01, 6.9, 9.65], [0.0, 0.0, 10.87], [4.5, 9.53, 11.48], [1.51, 9.53, 11.48], [3.0, 6.94, 11.48], [0.0, 6.94, 12.18], [3.0, 8.67, 13.58], [4.51, 6.07, 14.27], [1.5, 6.07, 14.27], [0.0, 8.66, 14.27], [0.0, 10.4, 14.9], [3.0, 8.67, 16.14], [0.0, 6.94, 16.44], [3.0, 5.2, 16.74], [3.0, 8.67, 17.98], [1.5, 7.8, 18.6], [4.51, 7.8, 18.6], [0.0, 5.21, 18.6], [3.0, 5.2, 19.3], [6.01, 6.94, 20.69], [4.51, 9.54, 21.39], [1.5, 9.54, 21.39], [3.0, 6.93, 21.39], [3.0, 8.68, 22.01], [0.15, 6.77, 23.26], [2.81, 5.35, 23.66], [2.96, 8.64, 23.85], [5.96, 6.9, 25.11], [4.22, 6.56, 25.63], [1.07, 5.63, 25.84], [0.42, 8.6, 25.67], [3.01, 8.81, 26.33], [5.98, 6.93, 46.54], [5.93, 8.67, 47.17], [3.29, 8.67, 44.6], [0.22, 6.94, 44.74], [2.32, 6.94, 43.71], [5.22, 8.67, 43.6], [4.3, 10.4, 42.67], [1.22, 8.67, 42.73], [4.26, 10.4, 40.79], [2.26, 6.93, 40.79], [1.26, 8.67, 40.79], [5.26, 8.67, 40.79], [4.26, 10.4, 38.88], [1.26, 8.67, 38.88], [2.26, 6.94, 37.9], [5.26, 8.67, 37.9], [3.26, 8.67, 36.93], [0.26, 6.94, 36.93], [3.26, 8.67, 35.02], [2.26, 6.94, 35.02], [0.26, 6.94, 35.02], [5.26, 8.67, 35.02], [3.23, 8.67, 33.14], [0.29, 6.91, 33.07], [2.31, 6.92, 32.25], [5.19, 8.67, 32.11], [4.22, 10.4, 31.2], [1.28, 8.66, 31.14], [1.89, 7.0, 28.64], [1.69, 8.66, 29.4], [5.98, 10.4, 46.54], [5.93, 1.73, 47.17], [3.29, 1.73, 44.6], [0.22, 0.0, 44.74], [2.32, 10.4, 43.71], [5.22, 1.73, 43.6], [4.3, 3.47, 42.67], [1.22, 1.73, 42.73], [4.26, 3.47, 40.79], [2.26, 10.4, 40.79], [1.26, 1.73, 40.79], [5.26, 1.73, 40.79], [4.26, 3.47, 38.88], [1.26, 1.73, 38.88], [2.26, 0.0, 37.9], [5.26, 1.73, 37.9], [3.26, 1.74, 36.93], [0.26, 0.0, 36.93], [3.26, 1.73, 35.02], [2.26, 0.0, 35.02], [0.26, 0.0, 35.02], [5.26, 1.73, 35.02], [3.23, 1.75, 33.13], [0.29, 0.02, 33.07], [2.31, 0.01, 32.26], [5.2, 1.74, 32.08], [4.22, 3.46, 31.16], [1.35, 1.72, 31.03], [1.92, 10.33, 28.67], [1.77, 1.69, 29.27], [5.98, 3.47, 46.54], [5.93, 5.2, 47.17], [3.29, 5.2, 44.6], [0.22, 3.47, 44.74], [2.32, 3.47, 43.71], [5.22, 5.2, 43.6], [4.3, 6.94, 42.67], [1.22, 5.2, 42.73], [4.26, 6.93, 40.79], [2.26, 3.47, 40.79], [1.26, 5.2, 40.79], [5.26, 5.2, 40.79], [4.26, 6.93, 38.88], [1.26, 5.2, 38.88], [2.26, 3.47, 37.9], [5.26, 5.2, 37.9], [3.26, 5.2, 36.93], [0.26, 3.47, 36.93], [3.26, 5.2, 35.02], [2.26, 3.47, 35.02], [0.26, 3.47, 35.02], [5.26, 5.2, 35.02], [3.23, 5.18, 33.13], [0.29, 3.47, 33.05], [2.3, 3.47, 32.2], [5.2, 5.2, 32.07], [4.22, 6.94, 31.2], [1.35, 5.21, 31.01], [1.69, 3.45, 28.6], [1.75, 5.23, 29.24]], "relaxed_positions_A": [[3.0, 5.2, 6.59], [4.67, 2.22, 7.18], [1.75, 2.94, 7.19], [5.59, 5.25, 7.17], [3.0, 1.73, 7.8], [3.01, 5.19, 9.02], [6.0, 3.48, 9.24], [3.01, 1.7, 9.65], [3.0, 5.2, 10.87], [1.5, 4.33, 11.48], [4.51, 4.33, 11.48], [0.0, 1.74, 11.48], [3.0, 1.73, 12.18], [6.01, 3.47, 13.58], [1.51, 0.87, 14.27], [4.5, 0.87, 14.27], [3.0, 3.46, 14.27], [3.0, 5.2, 14.9], [6.01, 3.47, 16.14], [3.0, 1.73, 16.44], [0.0, 0.0, 16.74], [0.0, 3.47, 17.98], [4.5, 2.6, 18.6], [1.51, 2.6, 18.6], [3.0, 0.01, 18.6], [0.0, 0.0, 19.3], [3.0, 1.73, 20.69], [1.51, 4.34, 21.39], [4.5, 4.34, 21.39], [0.0, 1.73, 21.39], [0.01, 3.45, 22.04], [2.71, 1.4, 23.13], [0.09, 0.06, 23.61], [0.04, 3.18, 23.86], [2.9, 1.77, 24.93], [1.41, 1.07, 25.74], [4.36, 0.82, 25.59], [3.22, 3.52, 25.37], [5.76, 3.03, 26.42], [6.0, 10.4, 6.59], [1.67, 7.42, 7.18], [4.75, 8.14, 7.19], [2.59, 0.05, 7.17], [6.01, 6.93, 7.8], [0.01, 10.39, 9.02], [3.0, 8.68, 9.24], [0.01, 6.9, 9.65], [0.0, 0.0, 10.87], [4.5, 9.53, 11.48], [1.51, 9.53, 11.48], [3.0, 6.94, 11.48], [0.0, 6.94, 12.18], [3.0, 8.67, 13.58], [4.51, 6.07, 14.27], [1.5, 6.07, 14.27], [0.0, 8.66, 14.27], [0.0, 10.4, 14.9], [3.0, 8.67, 16.14], [0.0, 6.94, 16.44], [3.0, 5.2, 16.74], [3.0, 8.67, 17.98], [1.5, 7.8, 18.6], [4.51, 7.8, 18.6], [0.0, 5.21, 18.6], [3.0, 5.2, 19.3], [6.01, 6.94, 20.69], [4.51, 9.54, 21.39], [1.5, 9.54, 21.39], [3.0, 6.93, 21.39], [3.0, 8.69, 22.0], [0.4, 6.27, 23.9], [2.96, 5.36, 23.57], [2.94, 8.63, 23.82], [5.91, 6.72, 25.62], [4.1, 6.57, 25.68], [0.53, 5.51, 27.05], [0.25, 8.48, 25.86], [3.11, 8.94, 26.3], [5.93, 7.02, 46.17], [5.88, 8.75, 46.8], [3.23, 8.75, 44.23], [0.16, 7.02, 44.37], [2.27, 7.02, 43.34], [5.16, 8.75, 43.23], [4.25, 10.49, 42.3], [1.17, 8.75, 42.35], [4.21, 10.49, 40.41], [2.21, 7.02, 40.41], [1.2, 8.75, 40.41], [5.21, 8.75, 40.41], [4.21, 10.49, 38.5], [1.21, 8.75, 38.5], [2.21, 7.02, 37.53], [5.21, 8.76, 37.53], [3.21, 8.76, 36.55], [0.2, 7.02, 36.55], [3.21, 8.76, 34.64], [2.21, 7.02, 34.64], [0.2, 7.02, 34.64], [5.21, 8.76, 34.64], [3.17, 8.73, 32.78], [0.25, 6.98, 32.7], [2.24, 6.98, 31.82], [5.13, 8.75, 31.76], [4.15, 10.49, 30.85], [1.2, 8.79, 30.85], [2.1, 7.26, 28.38], [1.77, 8.81, 29.17], [5.93, 10.49, 46.17], [5.88, 1.82, 46.8], [3.23, 1.82, 44.23], [0.16, 0.09, 44.37], [2.27, 10.49, 43.34], [5.16, 1.82, 43.23], [4.25, 3.55, 42.3], [1.17, 1.82, 42.35], [4.21, 3.55, 40.41], [2.21, 10.49, 40.41], [1.2, 1.82, 40.41], [5.21, 1.82, 40.41], [4.21, 3.55, 38.5], [1.21, 1.82, 38.5], [2.21, 0.09, 37.53], [5.21, 1.82, 37.53], [3.21, 1.82, 36.55], [0.2, 0.09, 36.55], [3.21, 1.82, 34.64], [2.21, 0.09, 34.64], [0.2, 0.09, 34.64], [5.21, 1.82, 34.64], [3.19, 1.86, 32.77], [0.21, 0.11, 32.73], [2.25, 0.1, 31.96], [5.15, 1.82, 31.72], [4.18, 3.52, 30.77], [1.29, 1.77, 30.75], [2.05, 10.46, 28.44], [1.88, 1.77, 29.04], [5.93, 3.55, 46.17], [5.88, 5.29, 46.8], [3.23, 5.29, 44.23], [0.16, 3.55, 44.37], [2.27, 3.55, 43.34], [5.16, 5.29, 43.23], [4.25, 7.02, 42.3], [1.17, 5.28, 42.35], [4.21, 7.02, 40.41], [2.21, 3.55, 40.41], [1.2, 5.29, 40.41], [5.21, 5.29, 40.41], [4.21, 7.02, 38.5], [1.21, 5.29, 38.5], [2.21, 3.55, 37.53], [5.21, 5.29, 37.53], [3.21, 5.29, 36.55], [0.2, 3.55, 36.55], [3.21, 5.29, 34.64], [2.21, 3.55, 34.64], [0.2, 3.55, 34.64], [5.21, 5.29, 34.64], [3.16, 5.26, 32.74], [0.25, 3.58, 32.67], [2.24, 3.58, 31.76], [5.16, 5.28, 31.64], [4.18, 7.04, 30.84], [1.23, 5.34, 30.49], [1.75, 3.41, 28.32], [1.47, 5.41, 28.64]], "largest_force_eV_per_A": 0.035}, "notes_on_the_results": {"warnings": ["In the slab of InGaO₃, the elements' potentials have shifted from the bulk's by amounts that differ by 0.33 eV, and their mean places its edges.", "InGaO₃'s bare levels, and so the dipole, are those of its partly filled plane, and may be far from a real surface's. So may the line-up, where the crystals hardly bond.", "The joined cell has rearranged, moving an atom of O in Ba₃Nb₂O₈ by 1.7 Å, and another search could end elsewhere."]}, "run_times": ["structure search with the learned potential PET-MAD and D3 (168 atoms): 571 s on 16 vCPUs (AMD EPYC).", "r²SCAN+rVV10 potentials and edges of a bulk crystal in our DFT code, 2 runs (10 to 13 atoms): 6 s each on 16 vCPUs (AMD EPYC).", "HSE06 band edges of a bulk crystal in our DFT code, 2 runs (10 to 13 atoms): 8 to 11 s each on 16 vCPUs (AMD EPYC).", "r²SCAN+rVV10 relaxation of a slab in our DFT code, 3 runs (78 to 168 atoms): 110 to 1,107 s each on 16 vCPUs (Intel Xeon).", "r²SCAN+rVV10 single point of a slab in our DFT code, 3 runs (78 to 168 atoms): 39 to 171 s each on 16 vCPUs (Intel Xeon)."]}